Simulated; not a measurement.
{"property": "local vibrational modes of a defect", "host": "4H-SiC", "formula": "SiC", "defect": "Al on a site of Si", "symbol": "Al_Si", "charge": "-1", "space_group_of_the_host": "P6_3mc", "series": ["Local modes of an atom on a site of Si in 4H-SiC", "Local modes of Al_Si in 4H-SiC, by charge", "Local modes of Al_Si(-1) across hosts"], "method": "Every value is calculated by DFT, and not measured, in the plane-wave PAW program VASP 6.6.1, and is in the meta-GGA r²SCAN unless it's under another method's name. The cell has 96 sites, on the lattice of r²SCAN in our DFT code, with one mean-value k-point, a cutoff of 500 eV and the PAW files Al, C_GW_new and Si. Its charge has a uniform background, and its forces no correction for that. Each run began with a rough one in PBEsol, from neutral atoms, whose mismatch in charge can set off a BRMIX warning there. The form and spin that it starts from were the lowest at this charge in HSE06, in a search of many sites, shapes and spins in our DFT code, on an earlier build, in which this charge is stable for some Fermi levels. That leaves out states whose carrier spreads into the host's bands. Such a search misses a lower form in about 4% of cases. r²SCAN relaxed that start, and moved the light atom (Al#1) by ±0.02 Å along three axes. The other force constants began as the perfect supercell's in r²SCAN, with guessed springs for new bonds. Those that a local mode needs were then calculated, by further moves along it, until at least 95% of it lay along calculated moves. That analysis is by our own code. To compare methods, the screened hybrid HSE06 and the GGAs PBEsol and RPBE were each set to relax the defect in that cell, and to move one light atom there along its stiffest axis. All keep that one lattice. Each method's own would change its values. There is no dispersion term, spin–orbit coupling, temperature or zero-point expansion of the lattice.", "lab_check": "For modes of heavier atoms, r²SCAN passed a check against 45 measured lines in semiconductors, with none in an oxide. It found no mode for one. Its harmonic values of the rest were 2.0% off on average and 9% at worst, and its changes between defects in one host were 8% off, with the right sign in 269 of the 270 that were over 3%. HSE06 was about 2% off, and PBEsol and RPBE 3 to 4% too low. Over both H and heavier atoms, 45 isotope shifts were 4.6% off. Most of the measured lines were read in abstracts, reviews and tables, and no mode in a gap of the host's bands was among them.", "known_error": "In 95 defects in oxides, nitrides and other crystals with wide gaps, a cell of about twice this size changed local modes by 0.5% on average and 2.6% at most, but for one that relaxed otherwise. A 2×2×2 k-mesh changed those of about 120 defects by 0.2% on average and 3% at most. Harder PAW files at 950 eV changed 115 defects' modes by 0.5% on average and 7% at most. Moving every atom changed three defects' by at most 0.2%. A mode near a band's edge can count as local in one cell and not in another, and one can be missed if it's weakly localised, above all in a gap, or if it lies mostly on a displaced neighbour. Under 1,000 cm⁻¹ HSE06's values, which come from its forces, are now and then rough. ", "definitions": "A local mode here lies outside the perfect crystal's phonon bands (over 1% above their top, or in a gap and 2.5% clear of them), and has at least 30% of its kinetic energy on the light atoms and their neighbours. The defect's other atoms may have modes of their own, which are given apart, and only where they were calculated and lie over 2% above the bands. The point group is that of the atoms within about 3 Å of the defect, to 0.05 Å. Modes that it makes degenerate are given as one, at their mean, since the cell's shape and its k-points can split them, and can lower the point group too. Wavenumbers are harmonic unless they're called anharmonic, and are for each element's commonest isotope. Whether a mode shows in infrared absorption or Raman scattering isn't calculated. A light atom's force constants and own wavenumbers are with every other atom held, along its three principal axes, and aren't lines of a spectrum. Its quartiles are those of the wavenumbers among which its kinetic energy along that axis is shared once all atoms move. Inside the host's bands these are rough, since they rest mostly on the perfect crystal's force constants, and are no sharp lines. A small v is a vacancy.", "structure_in_r²SCAN": {"shape": "One Al lies on a 4-fold site of Si, with 4 C at 1.97 to 1.98 Å.", "point_group": "C3v", "atoms_Å": {"Al#1": "0.000 0.000 0.000", "C#2": "-0.001 -1.858 -0.660", "C#3": "-1.611 0.929 -0.660", "C#4": "1.610 0.929 -0.661", "C#5": "0.001 0.000 1.979"}, "largest_force_left_eV/Å": 0.002}, "electrons_in_r²SCAN": {"net_spin_μB": 0, "least_gap_within_one_spin_at_the_k_point_eV": 3.03, "energies_of_other_net_spins_above_it_unrelaxed_eV": {"2 μB": 3.01}}, "top_of_the_host's_phonon_bands_in_r²SCAN": "956 cm⁻¹, from the force constants of a perfect cell of 160 sites. Those lack the long-range field of the longest longitudinal optical waves, which may lie higher, or in a gap. Without that field a gap among the optical bands can also close, and a mode in it then isn't listed.", "local_modes": "In r²SCAN none was found about Al#1, whose motion is shared among the host's own modes, or only weakly localised.", "light_atoms_in_r²SCAN": [{"atom": "Al#1", "neighbours_Å": {"C#2": 1.972, "C#4": 1.973, "C#3": 1.973, "C#5": 1.979}, "principal_axes": [{"axis": "-0.28 -0.96 -0.03", "force_constant_eV/Å²": 20.4, "own_wavenumber_cm⁻¹": 453, "quartiles_cm⁻¹": [290, 370, 500]}, {"axis": "-0.96 0.28 -0.04", "force_constant_eV/Å²": 20.3, "own_wavenumber_cm⁻¹": 453, "quartiles_cm⁻¹": [300, 360, 500]}, {"axis": "-0.05 -0.02 1.00", "force_constant_eV/Å²": 20.0, "own_wavenumber_cm⁻¹": 448, "quartiles_cm⁻¹": [320, 360, 520]}]}], "own_wavenumber_of_Al#1_along_its_stiffest_axis": {"by_method_cm⁻¹": {"r²SCAN": 453, "HSE06": 451, "PBEsol": 443, "RPBE": 446}, "methods'_range_as_%_of_their_mean": 2.4}, "bonds_by_method_Å": {"mean from Al#1 to C#2, C#4, C#3 and C#5": {"r²SCAN": 1.974, "HSE06": 1.977, "PBEsol": 1.975, "RPBE": 1.974}}, "host_crystal": {"primitive_cell_Å": ["3.0779 0.0000 0.0000", "-1.5390 2.6655 0.0000", "0.0000 0.0000 10.0772"], "supercell_matrices": {"96 sites": [[4, 2, 0], [-2, 2, 0], [1, 2, 1]]}}, "run_times": ["r²SCAN relaxation, force constants and local modes, in VASP, in the small cell (96 atoms): 6,195 s on 16 vCPUs (AMD EPYC).", "HSE06 relaxation and displacements, in VASP, in the small cell (96 atoms): 633 s on 32 vCPUs (Intel Xeon).", "PBEsol relaxation and displacements, in VASP, in the small cell (96 atoms): 118 s on 16 vCPUs (AMD EPYC).", "RPBE relaxation and displacements, in VASP, in the small cell (96 atoms): 164 s on 16 vCPUs (AMD EPYC).", "r²SCAN single point at another spin, in VASP, in the small cell (96 atoms): 113 s on 16 vCPUs (AMD EPYC)."]}